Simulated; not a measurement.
{"reaction": "Al(CH3CH(CH3)O)(CH3)2 + F → Al(CH3C(CH3)O)(CH3)2 + HF", "what": "Abstraction in the gas: F takes H from C.", "abbreviations": {"CH3CH(CH3)O": "isopropoxide"}, "about": "One reaction of two uncharged molecules in the gas. The first is a precursor for atomic layer or chemical vapour deposition, a fragment of one or the product of its earlier exchanges, and the other a co-reactant, etchant, by-product or radical that it may meet. Such reactions run where doses overlap, and are only analogues of those on a surface. The reaction was listed by rule, so the same pair may react faster in another way, and its molecules may never have been made. Each is taken as a monomer, though some, such as BH3 and many of Al's, dimerise. Formulas show which atoms are joined, and no multiple bonds.", "method": {"program": "PySCF 2.15.1, in Gaussian basis sets with density fitting. Elements beyond Kr have scalar-relativistic core potentials, and lighter ones no relativity.", "search": "The learned potential OrbMol-v2 searched each molecule's shapes, conformers and spins. It sought the path from random guesses with the bonds half made, and by drawing the free molecules together, and followed each saddle down on both sides. Isomers of one complex are taken to interconvert freely.", "structures": "The lowest few forms of each molecule and the lowest path's saddles were relaxed in ωB97X-D3(BJ), in def2-TZVP with def2-SVP on C and H. So were that path's intermediates, and the reactants' complex and the deepest one where the potential binds them by over 34 kJ/mol, in one whole spin. That functional also gave the harmonic vibrations (by finite differences), the dipoles, the Mayer bond orders and the Hirshfeld charges, whose free atoms are spherical, spin-restricted Hartree–Fock ones.", "energies": "Single points on those structures in def2-TZVPD, with no counterpoise correction. ωB97M-V is the main method, and each molecule has the spin that is lowest in it. Open shells are unrestricted, and so is a singlet saddle, pair's complex or molecule with a partly filled d shell, where ωB97X-D3(BJ) finds that lower. Those states were tested for stability only in that functional, from which the others start. The d⁰ molecules of Cr, Ru and Os were tested too, unless a doubt says otherwise, but are taken as open shells only where all four functionals prefer that by 8 kJ/mol or more, since exact exchange favours it. Other singlet molecules are restricted and untested. r²SCAN has no exact exchange, and usually puts barriers too low. Spin–orbit coupling is left out, but for the levels of free O, OH and halogen atoms, which are from separate first-order PBE0 runs in our DFT code.", "CCSD(T)": "On restricted Hartree–Fock orbitals with a frozen core, in def2-TZVPP, plus MP2's change on going to def2-QZVPP. It isn't extrapolated to a complete basis. Transition metals' outer s and p shells, and the d shells of Ga to Br and In to I, are correlated in these valence bases with no counterpoise correction, which overbinds their saddles and complexes (by up to 26 kJ/mol, or 39%, in a few tests in MP2).", "thermal_terms": "Ideal gases at 1 bar, of rigid rotors with unscaled harmonic vibrations, each in one conformer. The entropy of modes under about 100 cm⁻¹ is damped by Grimme's formula. All the methods share these terms.", "rates": "Transition-state theory from the free reactants over each saddle, with Eckart's tunnelling. That is in series with their meeting, as hard spheres 5 Å across, and with the products' parting, by detailed balance with such a meeting (or for a single product, with its falling apart at kT/h). They're forward rates, in the limit of high pressure, with any complex in a steady state. An error of 10 kJ/mol changes one eightfold at 300 °C. The shared entropies' error can be tenfold too, and isn't in the spread."}, "known_errors": ["Against measurements on small molecules, ωB97M-V missed three of our five marks. Its reaction enthalpies are off by 7 kJ/mol on average (8%) in 27 cases with no transition metal, which passed, and by 20 (24%) in 14 with one, which missed. Its 16 rates of abstraction are off threefold on average, which passed. Its 12 other rates are off twentyfold, and their changes between like cases by 106%, which missed. The worst are its only two of transition metals: Ti(NMe2)4 with NH3 is ten million times too slow, for no known reason, and Fe(CO)4 with H2, which changes spin, 20,000 times too fast. Its 20 activation energies are off by 7 kJ/mol (42%), which missed. In that order CCSD(T), which lacks that Ti case, is off by 6%, 16%, elevenfold, eightfold and 21%. Four more cases have no calculated rate. Nearly all the rates are of silanes and germanes, and none is of Mo, W, Ru, Rh or Ir, nor of an exchange between centres, a silylation, an addition to an oxo or a transfer of O.", "In 47 random cases with a rate, most of them small, a separate search from other random starts gave one over ten times higher in 1 (2%), by 300,000 times, and over ten times lower in 2.", "DFT refines only the potential's lowest saddle for a stage, unless that fails. "], "molecules": {"Al(CH3CH(CH3)O)(CH3)2": {"spin": "singlet", "reacting_bonds": ["C–H 1.11 Å, order 0.92"], "charges_e": ["Al +0.61", "C +0.03"], "dipole_D": 0.99, "symmetry_number": 1}, "F": {"spin": "doublet", "dipole_D": 0.0, "symmetry_number": 1}, "Al(CH3C(CH3)O)(CH3)2": {"spin": "doublet", "charges_e": ["Al +0.62"], "dipole_D": 0.88, "symmetry_number": 1}, "HF": {"spin": "singlet", "reacting_bonds": ["F–H 0.93 Å, order 0.97"], "charges_e": ["F -0.22"], "dipole_D": 1.9, "symmetry_number": 1}}, "reaction_enthalpy_at_298_K_kJ_mol": {"ωB97M-V": -175.0, "PW6B95-D3(BJ)": -182.6, "PBE0-D3(BJ)": -182.0, "r²SCAN-D4": -192.4, "CCSD(T)": -175.7, "range": "17.4 kJ/mol, 10% of their mean size", "signs": "agree"}, "of_which_zero_point_kJ_mol": -12.3, "reaction_entropy_at_298_K_J_mol_K": 21.1, "ωB97M-V_reaction_free_energy_at_1_bar_kJ_mol": {"100 °C": -182.9, "200 °C": -185.3, "300 °C": -187.8, "400 °C": -190.3}, "paths": [{"whole_spin": "doublet", "tries": 224, "path": "The lowest found. A lower one may exist.", "stages": [{"saddle_between": "the reactants' complex and the products' complex, by descents on the potential, whose saddle is like this one", "imaginary_mode_cm-1": "334i", "enthalpy_over_the_free_reactants_at_298_K_kJ_mol": {"ωB97M-V": -240.2, "PW6B95-D3(BJ)": -251.7, "PBE0-D3(BJ)": -251.3, "r²SCAN-D4": -277.1, "range": "36.9 kJ/mol, 14% of their mean size", "signs": "agree"}, "of_which_zero_point_kJ_mol": -9.3, "entropy_at_298_K_J_mol_K": -147.4, "parting": ["C–H 1.31 Å, order 0.54"], "forming": ["F–H 1.34 Å, order 0.29"], "other_bonds_between_the_two": ["Al–F 1.82 Å, order 0.65"], "charge_on_the_first_reactants_atoms_e": 0.2, "spin_on_them": 0.9, "structure_Å": "Al 0.00 0.00 0.00; C -1.09 -1.15 1.13; H -0.47 -1.88 1.69; H -1.65 -0.57 1.88; H -1.83 -1.73 0.55; C 1.44 1.11 0.71; H 2.11 1.53 -0.05; H 1.04 1.96 1.30; H 2.08 0.53 1.40; C 0.31 1.89 -2.87; H 1.14 1.86 -2.16; H 0.67 1.64 -3.87; H -0.10 2.91 -2.88; C -0.82 0.94 -2.44; H -0.12 -0.16 -2.32; C -1.97 0.78 -3.41; H -2.54 1.72 -3.46; H -2.65 -0.01 -3.06; H -1.61 0.55 -4.42; O -1.15 0.94 -1.15; F 0.59 -0.91 -1.47"}], "lowest_complexes_found": [{"what": "the reactants' complex", "enthalpy_over_the_free_reactants_at_298_K_kJ_mol": {"ωB97M-V": -339.4, "PW6B95-D3(BJ)": -348.1, "PBE0-D3(BJ)": -339.8, "r²SCAN-D4": -368.0, "range": "28.6 kJ/mol, 8% of their mean size", "signs": "agree"}, "entropy_at_298_K_J_mol_K": -122.3, "parting": ["C–H 1.11 Å, order 0.93"], "forming": ["F–H 3.40 Å, order 0.00"], "other_bonds_between_the_two": ["Al–F 1.67 Å, order 1.04"], "charge_on_the_first_reactants_atoms_e": 0.32, "spin_on_them": 0.98}]}], "rates": {"°C": [100, 200, 300, 400], "log10_rate_constant_cm3_per_molecule_and_s": {"ωB97M-V": [-9.3, -9.2, -9.2, -9.1], "PW6B95-D3(BJ)": [-9.3, -9.2, -9.2, -9.1], "PBE0-D3(BJ)": [-9.3, -9.2, -9.2, -9.1], "r²SCAN-D4": [-9.3, -9.2, -9.2, -9.1], "range": [0.0, 0.0, 0.0, 0.0]}, "ωB97M-V_log10_chance_per_collision": [0.0, 0.0, 0.0, 0.0], "ωB97M-V_limited_at_300_°C_by": "the reactants' meeting, so this is only a ceiling, and the need to line up can make the real rate far lower", "ωB97M-V_tunnelling_factor_at_the_highest_saddle": [1.0, 1.0, 1.0, 1.0]}, "doubts": ["Some of these results are doubtful; see the notes after them."], "notes_on_the_results": {"doubts": ["Its highest saddle lies below the free reactants in electronic energy, where transition-state theory overstates the rate. No barrier was sought on the way into the complex before it.", "At 100 °C and 1 bar a complex's free energy in ωB97M-V is 111 kJ/mol under both the free reactants' and the products'. So once collisions have cooled it the pair can be held there, and the products may come far more slowly than this rate, which counts only free reactants."]}, "run_times": ["search over shapes, conformers and spins, with the learned potential OrbMol-v2, 3 runs (2 to 20 atoms): 12 to 100 s each on 4 vCPUs (AMD EPYC).", "ωB97X-D3(BJ) relaxations and vibrations, and single points in four functionals, in PySCF, 2 runs (19 to 20 atoms): 726 to 1,784 s each on 8 vCPUs (AMD EPYC).", "ωB97X-D3(BJ) relaxations and vibrations, and single points in four functionals, in PySCF, 2 runs (1 to 2 atoms): 7 to 10 s each on 4 vCPUs (AMD EPYC, Intel Xeon).", "search for a reaction's path, with the learned potential OrbMol-v2, 2 runs (21 atoms): 534 to 574 s each on 16 vCPUs (AMD EPYC).", "ωB97X-D3(BJ) saddle search and vibrations, and single points in four functionals, in PySCF (21 atoms): 1,527 s on 8 vCPUs (AMD EPYC).", "ωB97X-D3(BJ) relaxation of a complex, its vibrations, and single points in four functionals, in PySCF (21 atoms): 1,686 s on 8 vCPUs (AMD EPYC).", "CCSD(T) in a triple-zeta basis, and MP2 in that and a quadruple-zeta one, in PySCF (20 atoms): 2,099 s on 16 vCPUs (Intel Xeon).", "CCSD(T) in a triple-zeta basis, and MP2 in that and a quadruple-zeta one, in PySCF, 2 runs (1 to 2 atoms): 4 to 5 s each on 4 vCPUs (AMD EPYC, Intel Xeon).", "CCSD(T) in a triple-zeta basis, and MP2 in that and a quadruple-zeta one, in PySCF (19 atoms): 8,367 s on 32 vCPUs (AMD EPYC)."]}